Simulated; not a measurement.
{"reaction": "Ir(CH2CHCH2)(CO)3 + HCOOH → Ir(HCOO)(CO)3 + CH3CHCH2", "what": "Protolysis in the gas: the HCOO of HCOOH takes the place of CH2CHCH2 on Ir, and that leaves with its H.", "abbreviations": {"CH2CHCH2": "allyl", "HCOO": "formate"}, "about": "One reaction of two uncharged molecules in the gas. The first is a precursor for atomic layer or chemical vapour deposition, a fragment of one or the product of its earlier exchanges, and the other a co-reactant, etchant, by-product or radical that it may meet. Such reactions run where doses overlap, and are only analogues of those on a surface. The reaction was listed by rule, so the same pair may react faster in another way, and its molecules may never have been made. Each is taken as a monomer, though some, such as BH3 and many of Al's, dimerise. Formulas show which atoms are joined, and no multiple bonds.", "method": {"program": "PySCF 2.15.1, in Gaussian basis sets with density fitting. Elements beyond Kr have scalar-relativistic core potentials, and lighter ones no relativity.", "search": "The learned potential OrbMol-v2 searched each molecule's shapes, conformers and spins. It sought the path from random guesses with the bonds half made, and by drawing the free molecules together, and followed each saddle down on both sides. Isomers of one complex are taken to interconvert freely.", "structures": "The lowest few forms of each molecule and the lowest path's saddles were relaxed in ωB97X-D3(BJ), in def2-TZVP with def2-SVP on C and H. So were that path's intermediates, and the reactants' complex and the deepest one where the potential binds them by over 34 kJ/mol, in one whole spin. That functional also gave the harmonic vibrations (by finite differences), the dipoles, the Mayer bond orders and the Hirshfeld charges, whose free atoms are spherical, spin-restricted Hartree–Fock ones.", "energies": "Single points on those structures in def2-TZVPD, with no counterpoise correction. ωB97M-V is the main method, and each molecule has the spin that is lowest in it. Open shells are unrestricted, and so is a singlet saddle, pair's complex or molecule with a partly filled d shell, where ωB97X-D3(BJ) finds that lower. Those states were tested for stability only in that functional, from which the others start. The d⁰ molecules of Cr, Ru and Os were tested too, unless a doubt says otherwise, but are taken as open shells only where all four functionals prefer that by 8 kJ/mol or more, since exact exchange favours it. Other singlet molecules are restricted and untested. r²SCAN has no exact exchange, and usually puts barriers too low. Spin–orbit coupling is left out, but for the levels of free O, OH and halogen atoms, which are from separate first-order PBE0 runs in our DFT code.", "CCSD(T)": "On restricted Hartree–Fock orbitals with a frozen core, in def2-TZVPP, plus MP2's change on going to def2-QZVPP. It isn't extrapolated to a complete basis. Transition metals' outer s and p shells, and the d shells of Ga to Br and In to I, are correlated in these valence bases with no counterpoise correction, which overbinds their saddles and complexes (by up to 26 kJ/mol, or 39%, in a few tests in MP2).", "thermal_terms": "Ideal gases at 1 bar, of rigid rotors with unscaled harmonic vibrations, each in one conformer. The entropy of modes under about 100 cm⁻¹ is damped by Grimme's formula. All the methods share these terms.", "rates": "Transition-state theory from the free reactants over each saddle, with Eckart's tunnelling. That is in series with their meeting, as hard spheres 5 Å across, and with the products' parting, by detailed balance with such a meeting (or for a single product, with its falling apart at kT/h). They're forward rates, in the limit of high pressure, with any complex in a steady state. An error of 10 kJ/mol changes one eightfold at 300 °C. The shared entropies' error can be tenfold too, and isn't in the spread."}, "known_errors": ["Against measurements on small molecules, ωB97M-V missed three of our five marks. Its reaction enthalpies are off by 7 kJ/mol on average (8%) in 27 cases with no transition metal, which passed, and by 20 (24%) in 14 with one, which missed. Its 16 rates of abstraction are off threefold on average, which passed. Its 12 other rates are off twentyfold, and their changes between like cases by 106%, which missed. The worst are its only two of transition metals: Ti(NMe2)4 with NH3 is ten million times too slow, for no known reason, and Fe(CO)4 with H2, which changes spin, 20,000 times too fast. Its 20 activation energies are off by 7 kJ/mol (42%), which missed. In that order CCSD(T), which lacks that Ti case, is off by 6%, 16%, elevenfold, eightfold and 21%. Four more cases have no calculated rate. Nearly all the rates are of silanes and germanes, and none is of Mo, W, Ru, Rh or Ir, nor of an exchange between centres, a silylation, an addition to an oxo or a transfer of O.", "In 47 random cases with a rate, most of them small, a separate search from other random starts gave one over ten times higher in 1 (2%), by 300,000 times, and over ten times lower in 2.", "DFT refines only the potential's lowest saddle for a stage, unless that fails. "], "molecules": {"Ir(CH2CHCH2)(CO)3": {"spin": "singlet", "reacting_bonds": ["Ir–C 2.13 Å, order 0.48; summed over that group's 3 donor atoms, 1.79"], "charges_e": ["Ir +0.07"], "dipole_D": 1.85, "symmetry_number": 1}, "HCOOH": {"spin": "singlet", "reacting_bonds": ["H–O 0.97 Å, order 0.95"], "dipole_D": 1.52, "symmetry_number": 1}, "Ir(HCOO)(CO)3": {"spin": "singlet", "reacting_bonds": ["Ir–O 2.04 Å, order 0.52; summed over that group's 2 donor atoms, 0.55"], "charges_e": ["Ir +0.06"], "dipole_D": 2.27, "symmetry_number": 1}, "CH3CHCH2": {"spin": "singlet", "reacting_bonds": ["H–C 1.10 Å, order 0.96"], "dipole_D": 0.39, "symmetry_number": 1}}, "reaction_enthalpy_at_298_K_kJ_mol": {"ωB97M-V": -14.7, "PW6B95-D3(BJ)": -22.2, "PBE0-D3(BJ)": -5.9, "r²SCAN-D4": -17.0, "CCSD(T)": -7.8, "range": "16.3 kJ/mol, 121% of their mean size", "signs": "agree"}, "of_which_zero_point_kJ_mol": -3.0, "reaction_entropy_at_298_K_J_mol_K": 18.1, "ωB97M-V_reaction_free_energy_at_1_bar_kJ_mol": {"100 °C": -21.4, "200 °C": -23.3, "300 °C": -25.1, "400 °C": -26.8}, "paths": [{"whole_spin": "singlet", "tries": 264, "path": "The lowest found. A lower one may exist.", "stages": [{"saddle_between": "the reactants' complex and the products' complex, by descents on the potential, whose saddle is like this one", "imaginary_mode_cm-1": "1114i", "enthalpy_over_the_free_reactants_at_298_K_kJ_mol": {"ωB97M-V": 104.5, "PW6B95-D3(BJ)": 98.0, "PBE0-D3(BJ)": 91.7, "r²SCAN-D4": 71.1, "range": "33.4 kJ/mol, 37% of their mean size", "signs": "agree"}, "of_which_zero_point_kJ_mol": -10.8, "entropy_at_298_K_J_mol_K": -161.4, "parting": ["Ir–C 2.23 Å, order 0.58; summed over that group's 3 donor atoms, 0.68", "H–O 1.36 Å, order 0.33"], "forming": ["Ir–O 2.41 Å, order 0.14; summed over that group's 2 donor atoms, 0.18", "H–C 1.29 Å, order 0.59"], "charge_on_the_first_reactants_atoms_e": 0.25, "structure_Å": "Ir 0.00 0.00 0.00; C -1.08 -1.88 -0.53; H -2.14 -1.63 -0.58; H -0.86 -2.62 0.26; C -0.49 -2.17 -1.80; H -0.95 -1.67 -2.66; C 0.68 -2.90 -2.03; H 0.82 -3.29 -3.05; H 1.04 -3.56 -1.23; C 1.30 -1.13 0.85; O 1.98 -1.83 1.43; C -1.74 0.80 0.18; O -2.79 1.20 0.39; C 0.87 1.58 0.60; O 1.39 2.52 0.96; O 0.67 0.46 -2.27; C 1.81 0.11 -2.66; H 2.33 0.78 -3.38; O 2.43 -0.94 -2.32; H 1.52 -1.92 -2.07"}], "lowest_complexes_found": [{"what": "the products' complex", "enthalpy_over_the_free_reactants_at_298_K_kJ_mol": {"ωB97M-V": -63.3, "PW6B95-D3(BJ)": -55.9, "PBE0-D3(BJ)": -58.5, "r²SCAN-D4": -71.1, "range": "15.2 kJ/mol, 24% of their mean size", "signs": "agree"}, "entropy_at_298_K_J_mol_K": -170.5, "parting": ["Ir–C 2.14 Å, order 0.66; summed over that group's 3 donor atoms, 1.29", "H–O 3.36 Å, order 0.00"], "forming": ["Ir–O 2.07 Å, order 0.46; summed over that group's 2 donor atoms, 0.52", "H–C 1.10 Å, order 0.97"], "charge_on_the_first_reactants_atoms_e": 0.28}, {"what": "the reactants' complex", "enthalpy_over_the_free_reactants_at_298_K_kJ_mol": {"ωB97M-V": -24.6, "PW6B95-D3(BJ)": -22.0, "PBE0-D3(BJ)": -23.8, "r²SCAN-D4": -23.7, "range": "2.6 kJ/mol, 11% of their mean size", "signs": "agree"}, "entropy_at_298_K_J_mol_K": -151.5, "parting": ["Ir–C 2.14 Å, order 0.48; summed over that group's 3 donor atoms, 1.79", "H–O 0.99 Å, order 0.91"], "forming": ["Ir–O 3.60 Å, order 0.00", "H–C 3.33 Å, order 0.00"], "charge_on_the_first_reactants_atoms_e": 0.07}]}], "rates": {"°C": [100, 200, 300, 400], "log10_rate_constant_cm3_per_molecule_and_s": {"ωB97M-V": [-29.2, -26.1, -24.1, -22.6], "PW6B95-D3(BJ)": [-28.3, -25.4, -23.5, -22.1], "PBE0-D3(BJ)": [-27.4, -24.7, -22.9, -21.6], "r²SCAN-D4": [-24.5, -22.4, -21.0, -20.0], "range": [4.7, 3.7, 3.1, 2.6]}, "ωB97M-V_log10_chance_per_collision": [-19.7, -16.7, -14.7, -13.3], "ωB97M-V_limited_at_300_°C_by": "a saddle", "ωB97M-V_tunnelling_factor_at_the_highest_saddle": [2.5, 1.7, 1.4, 1.3]}, "run_times": ["search over shapes, conformers and spins, with the learned potential OrbMol-v2, 4 runs (5 to 15 atoms): 21 to 68 s each on 4 vCPUs (AMD EPYC).", "ωB97X-D3(BJ) relaxations and vibrations, and single points in four functionals, in PySCF, 2 runs (11 to 15 atoms): 1,408 to 1,409 s each on 8 vCPUs (AMD EPYC).", "ωB97X-D3(BJ) relaxations and vibrations, and single points in four functionals, in PySCF, 2 runs (5 to 9 atoms): 63 to 117 s each on 4 vCPUs (AMD EPYC).", "search for a reaction's path, with the learned potential OrbMol-v2, 3 runs (20 atoms): 970 to 1,141 s each on 16 vCPUs (AMD EPYC).", "ωB97X-D3(BJ) saddle search and vibrations, and single points in four functionals, in PySCF (20 atoms): 2,100 s on 16 vCPUs (AMD EPYC).", "ωB97X-D3(BJ) relaxation of a complex, its vibrations, and single points in four functionals, in PySCF, 2 runs (20 atoms): 2,436 to 2,859 s each on 16 vCPUs (Intel Xeon).", "CCSD(T) in a triple-zeta basis, and MP2 in that and a quadruple-zeta one, in PySCF, 2 runs (11 to 15 atoms): 4,898 to 5,438 s each on 32 vCPUs (AMD EPYC).", "CCSD(T) in a triple-zeta basis, and MP2 in that and a quadruple-zeta one, in PySCF, 2 runs (5 to 9 atoms): 26 to 78 s each on 4 vCPUs (AMD EPYC, Intel Xeon)."]}